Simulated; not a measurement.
{"formula": "V4SiTe4", "space_group": "Pbam", "property": "a calculation that gave no result", "of": {"calculation": "the phonons' Boltzmann equation", "settings": {"functional": "r2SCAN", "temperature": 300, "grain": 100}}, "method": {"name": "the phonons' Boltzmann equation, for the crystal as relaxed in r²SCAN+rVV10", "program": "dft"}, "caution": "The crystal's structure or ground state is in some doubt; see the notes after the results.", "structure": {"cell": {"a": 10.258, "b": 17.781, "c": 4.575}, "sites": [["V", "4g", 0.0581, 0.1171, 0], ["V", "4g", 0.2045, 0.9679, 0], ["V", "4h", 0.1032, 0.894, 0.5], ["V", "4h", 0.1847, 0.0605, 0.5], ["Si", "4e", 0, 0, 0.25], ["Te", "4g", 0.178, 0.8177, 0], ["Te", "4g", 0.1788, 0.6039, 0], ["Te", "4h", 0.0965, 0.2036, 0.5], ["Te", "4h", 0.1485, 0.4424, 0.5]], "relaxed_in": "r²SCAN+rVV10", "starting_structure": "a guess, made by putting other elements into another crystal's structure, and relaxing or resizing it with learned potentials"}, "ground_state": {"method": "r²SCAN+rVV10", "program": "dft", "energy_above_hull_meV_per_atom": 51, "magnetic_order": "antiferromagnetic", "kind_of_order_is_decided_in_this_method": false}, "notes_on_the_results": {"notes": ["The conductivity isn't settled, since in 2 of the first 2 pairs of displaced supercells the electrons settled with other magnetic moments than the crystal's at rest. The supercells have other k-points and another smearing than the ground state, which can change a metal's moments too.", "The remaining notes are on the crystal's structure and ground state.", "The magnetic order is undecided, since the lowest states are too close to rank with confidence. DFT often gives a metal weak moments that the real one lacks, so this one's may not be real."]}, "run_times": {"this_calculation": ["Drawing of randomly displaced supercells: 2 s on 4 vCPUs (AMD EPYC).", "r²SCAN+rVV10 single point, 4 runs (spin-polarised): from 14 min (108 atoms, 12 k-points) to 58 min (180 atoms, 2×2×2 k-mesh) on 16 vCPUs (Intel Xeon), summing to 2.2 h.", "Together these used 35 vCPU-hours."]}}